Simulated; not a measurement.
{"formula": "Cs2Nb3O5F7", "space_group": "C2/c", "property": "orbital make-up of the electronic states", "method": {"name": "r²SCAN, with Löwdin's projections of the states", "program": "our DFT code", "known_error": "In our tests on 61 crystals, our DFT code and VASP agreed within 0.05 eV on a centre and 1 point on a share nine times in ten, but another choice of orbitals often changes a share by 10 to 60% of itself, and typically moves a centre by 0.1 eV, or by 0.3 for an early metal's d and 0.7 for a metal's p."}, "notes": ["Our DFT code projects the states on free atoms' orbitals, made orthogonal by Löwdin's method, and our own script averages over energy, so counts and shares are approximate.", "A shell's centre is the mean energy of the middle 80% of its filled states, over all its element's atoms, and its marks are the means around their 10% and 90% points. Its count includes its share of the bonds, so a formally empty shell has one too.", "What a shell has below the lowest energy that is counted, as in the 2s bands of N, O and F, is left out, so its count can be short.", "Energies are from the valence-band top, and states are counted down to −12 eV, or −17 for Cs 5p. A shell may have gaps between its marks, so its centre is a mean and needn't be a level. Weight in a distant band can pull a mark far out, and the centre too.", "The shares of the highest filled and the lowest empty state are means over any states that are degenerate with them. Those within 0.3 eV can differ, since a flatter band nearby can outweigh that state.", "The rest of the states lies in shells that aren't named, such as most elements' outer s, or in no orbital, as between the atoms. Most metals' empty p shells aren't projected on, so their neighbours' counts and shares take in part of that weight.", "The empty d shell of Cs isn't projected on, so the other atoms' shares take in part of that weight.", "These states are calculated without spin–orbit coupling, which would split Cs 5p.", "The remaining notes are on the crystal's structure and ground state.", "In a wide-gap oxide of Ti, V, Nb, Ta, Mo or W, the gap in r²SCAN is typically 0 to 15% below the measured edge of absorption, by our tests."], "values": {"filled_shells": {"Cs 5p": {"electrons_per_atom": 6.0, "centre_eV": -5.55, "lower_mark_eV": -5.8, "upper_mark_eV": -4.3}, "Nb 4d": {"electrons_per_atom": 2.4, "centre_eV": -3.68, "lower_mark_eV": -5.1, "upper_mark_eV": -1.6}, "O 2p": {"electrons_per_atom": 4.8, "centre_eV": -1.94, "lower_mark_eV": -4.3, "upper_mark_eV": -0.5}, "F 2p": {"electrons_per_atom": 5.6, "centre_eV": -3.01, "lower_mark_eV": -4.5, "upper_mark_eV": -1.7}}, "shares_within_0.3_eV_of_the_valence_band_top_percent": {"O 2p": 97, "F 2p": 1, "Nb 4d": 1, "the rest": 1}, "shares_within_0.3_eV_of_the_conduction_band_bottom_percent": {"Nb 4d": 84, "F 2p": 10, "O 2p": 3, "the rest": 2}, "shares_of_the_highest_filled_state_percent": {"O 2p": 98, "the rest": 1}, "shares_of_the_lowest_empty_state_percent": {"Nb 4d": 88, "O 2p": 6, "F 2p": 3, "the rest": 3}}, "structure": {"cell": {"a": 14.097, "b": 9.066, "c": 10.363, "beta": 113.48}, "sites": [["Cs", "8f", 0.2233, 0.0365, 0.3609], ["Nb", "4e", 0, 0.4531, 0.25], ["Nb", "8f", 0.0029, 0.2066, 0.9579], ["O", "4a", 0, 0, 0], ["O", "8f", 0.01, 0.4093, 0.8863], ["O", "8f", 0.0049, 0.2769, 0.3848], ["F", "4e", 0, 0.8573, 0.25], ["F", "8f", 0.1455, 0.2066, 0.6528], ["F", "8f", 0.1514, 0.196, 0.0212], ["F", "8f", 0.1485, 0.4236, 0.3179]], "relaxed_in": "r²SCAN", "starting_structure": "a guess, made by putting other elements into another crystal's structure, and relaxing or resizing it with learned potentials"}, "ground_state": {"method": "r²SCAN", "program": "our DFT code", "energy_above_hull_meV_per_atom": 0, "magnetic_order": "none"}, "notes_on_the_results": {"notes": ["The highest energy at which Cs 5p holds most of the states is −5.43 eV, and the next band begins 0.05 eV above that."]}, "run_times": {"this_property": ["Our DFT code, r²SCAN single point with density of states (34 atoms, 48 k-points, 384-point k-mesh for the density of states): 2.5 min on 16 vCPUs (Intel Xeon)."]}}